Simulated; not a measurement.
{"formula": "Rb2SiTe3O12", "space_group": "R-3m", "property": "band gap", "method": {"name": "HSE06, without phonons or spin–orbit coupling, but for the values that name the coupling", "program": "dft", "known_error": "In our tests on 150 semiconductors to which it gave 1 to 4 eV, HSE06 missed the measured gap by 0.3 eV on average, and was up to about 1 eV too narrow in ionic ones."}, "notes": ["HSE06's band edges were sought on its k-mesh, at points where the ground state's bands lie at or near their edges, and where its own levels pointed to a narrower gap. So a place that symmetry doesn't fix is usually taken from those bands, and is only rough.", "The change that spin–orbit coupling makes to the gap is from HSE06 made self-consistent with it.", "Coordinates of k are in the reciprocal axes of the conventional cell."], "values": {"band_gap_eV": 2.75, "gap_type": "indirect", "valence_top_at": "near k = (0.14, 0.14, 1.5)", "conduction_bottom_at": "Γ", "least_direct_gap_eV": 2.91, "least_direct_gap_at": "Γ", "band_gap_with_spin_orbit_eV": 2.76, "least_direct_gap_with_spin_orbit_eV": 2.92}, "structure": {"cell": {"a": 7.108, "c": 16.503}, "sites": [["Rb", "6c", 0, 0, 0.3676], ["Si", "3a", 0, 0, 0], ["Te", "9d", 0.5, 0, 0.5], ["O", "18h", 0.1218, 0.8782, 0.9415], ["O", "18h", 0.1315, 0.8685, 0.1986]], "relaxed_in": "r²SCAN", "starting_structure": "a guess, made by putting other elements into another crystal's structure, and relaxing or resizing it with learned potentials"}, "ground_state": {"method": "r²SCAN", "program": "dft", "energy_above_hull_meV_per_atom": 0, "band_gap_eV": 1.71, "band_gap_with_spin_orbit_eV": 1.72, "magnetic_order": "none"}, "run_times": {"this_property": ["HSE06 single point with band energies, 2 runs (18 atoms): 8 s (16 k-points, bands at 1 k-point) and 41 s (50 k-points, bands at 3 k-points) on 16 vCPUs.", "HSE06+SOC single point with band energies (18 atoms, 16 k-points, bands at 1 k-point): 3.3 min on 16 vCPUs (Intel Xeon).", "Together these used 66 vCPU-minutes."]}}